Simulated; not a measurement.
{"property": "energy of slip along a plane", "host": "C", "host_structure": "diamond-cubic", "slip": "slip by 1/6[1 1 -2] on (1 1 1), in the glide set", "condition": "2×10²⁰ free holes per cm³", "series": ["The slip by 1/6[1 1 -2] on (1 1 1), in the glide set in diamond-cubic C, by free carriers"], "definition": "It's the generalised stacking-fault energy: the excess over the perfect crystal, for each unit of area, as the crystal above a plane slips on that below. Its highest value is the unstable fault energy, and isn't a dislocation's Peierls barrier. On the straight path the atoms and the cell relax only along the normal. No atom relaxes along the vector, and the plane keeps its smallest cell, so a lower route may exist. The carriers have a uniform background of opposite charge in place of dopants, in the neutral crystal's lattice. The smearing weakens their binding, and a deep level can draw only on the carriers of this short cell.", "method": "r²SCAN, with plane waves and PAW, in a leaning periodic cell of 22 atoms with no vacuum, and one slip plane in its 23 Å. The learned potential PET-MAD mapped 77 shifts, up to 0.5 Å to either side of the straight path, in the unstrained neutral crystal. It found no route over 4% lower, and r²SCAN's top fell by under 2% when it was shaken and freed sideways. The plane waves faded out smoothly about a cutoff of 390 eV, with Gaussian smearing of 0.1 eV, and energies are taken to zero width. It was relaxed on 15×15×1 k-points, and its energy is on 32×32×2. The DFT code's search for lower electronic states ran on each final structure, and included magnetic ones. HSE06, PBEsol and LDA repeated the highest points and the end as single points on r²SCAN's structures, at 390, 390 and 390 eV. The structures were scaled by 0.998 for PBEsol and 0.992 for LDA, which brings the pure host to that functional's own volume. HSE06 took the coarser mesh, and its energies add r²SCAN's change from that to the finer one. There is no spin–orbit coupling, and no vibration or temperature. Neighbours are listed out to 1.88 Å, or to 1.22 times the nearest one's distance if that is more.", "known_errors": "The energy of slip hasn't been checked against measurements. Cells half as long again moved six curves' tops by 0.3% on average. A search on a wider grid, with about four times the points, found no lower unbroken path for any of 20 curves drawn at random. The effect of strain or of carriers hasn't been checked against measurements.", "geometry_r2SCAN": {"vector_in_the_printed_cells_ang": [1.259, 0.727, 0.0], "its_length_ang": 1.453, "gap_between_the_atomic_planes_ang": 0.514}, "straight_path": {"highest_energy_mJ_per_m2": {"r2SCAN": 5696, "HSE06": 6085, "PBEsol": 5449, "LDA": 5621}, "agreement": "The methods agree on the sign. They span 636, or 11% of their mean size.", "its_share_of_the_vector": 0.5, "steepest_slope_r2SCAN_GPa": 130.6, "curve_r2SCAN": {"share_of_the_vector": [0.1, 0.2, 0.3, 0.4, 0.5, 0.6, 0.7, 0.8, 0.9, 1.0], "energy_mJ_per_m2": [803, 2560, 4244, 5313, 5696, 5379, 4366, 2758, 1061, 294], "restoring_stress_GPa": [99.13, 130.42, 94.07, 50.2, 2.32, -45.73, -90.0, -125.3, -95.82, 0.0], "expansion_along_the_normal_ang": [0.01, 0.03, 0.05, 0.08, 0.09, 0.09, 0.09, 0.08, 0.06, 0.06], "shortest_distance_across_the_plane_ang": ["C–C 1.49", "C–C 1.45", "C–C 1.43", "C–C 1.42", "C–C 1.42", "C–C 1.42", "C–C 1.43", "C–C 1.45", "C–C 1.49", "C–C 1.54"]}, "at_the_highest_point_r2SCAN": {"on_the_coarser_mesh_mJ_per_m2": 5682, "nearest_inequivalent_atoms": [{"element": "C", "height_ang": -4.41, "neighbours_ang": "4 C at 1.542", "bader_charge_e": 0.0}, {"element": "C", "height_ang": -3.9, "neighbours_ang": "4 C at 1.541", "bader_charge_e": 0.0}, {"element": "C", "height_ang": -2.36, "neighbours_ang": "1 C at 1.539, 3 C at 1.544", "bader_charge_e": 0.01}, {"element": "C", "height_ang": -1.84, "neighbours_ang": "1 C at 1.510, 3 C at 1.544", "bader_charge_e": 0.01}, {"element": "C", "height_ang": -0.33, "neighbours_ang": "2 C at 1.421, 1 C at 1.510", "bader_charge_e": -0.02}], "cell_ang": [[2.517, 0.0, 0.0], [1.259, 2.18, 0.0], [-0.629, -0.363, 22.699]], "atoms_ang": ["C 1.259 0.727 0.260", "C 1.259 0.727 1.801", "C 2.517 1.453 2.315", "C 2.517 1.453 3.856", "C 0.000 0.000 4.370", "C 0.000 0.000 5.911", "C 1.259 0.727 6.425", "C 1.259 0.727 7.964", "C 2.517 1.453 8.484", "C 2.517 1.453 9.995", "C 0.629 0.363 10.654", "C 0.629 0.363 12.164", "C 1.888 1.090 12.685", "C 1.888 1.090 14.223", "C 3.146 1.817 14.738", "C 3.146 1.817 16.279", "C 0.629 0.363 16.793", "C 0.629 0.363 18.334", "C 1.888 1.090 18.848", "C 1.888 1.090 20.389", "C 3.146 1.817 20.903", "C 3.146 1.817 22.444"]}}, "energy_at_the_straight_path's_end_mJ_per_m2": {"r2SCAN": 294, "HSE06": 312, "PBEsol": 248, "LDA": 267}, "perfect_crystal_r2SCAN": {"space_group": "Fd-3m (227)", "unstrained_cell_to_which_the_indices_refer": {"a_ang": 3.56, "b_ang": 3.56, "c_ang": 3.56, "alpha": 90.0, "beta": 90.0, "gamma": 90.0}, "bulk_modulus_at_fixed_shape_and_sites_GPa": 452, "unstrained_gap_eV": 4.36, "atoms": [{"element": "C", "neighbours_ang": "4 C at 1.541", "bader_charge_e": 0.0}]}, "run_times": ["r²SCAN relaxation of the perfect crystal, in the DFT code (2 atoms): 6 s on 8 vCPUs (AMD EPYC).", "a search of paths of slip on the learned potential PET-MAD (12 atoms): 22 s on 16 vCPUs (AMD EPYC).", "r²SCAN single points of the perfect crystal, in the DFT code (22 atoms): 43 s on 8 vCPUs (AMD EPYC).", "r²SCAN relaxations and single points along a slip, in the DFT code, 2 runs (22 atoms): 322 to 590 s each on 16 vCPUs (AMD EPYC 9755, Intel Xeon 6975P-C).", "HSE06 single points on r²SCAN's structures, in the DFT code (22 atoms): 316 s on 16 vCPUs (AMD EPYC 9755).", "PBEsol search for the perfect crystal's volume, in the DFT code (2 atoms): 3 s on 8 vCPUs (AMD EPYC).", "PBEsol single points on r²SCAN's structures, in the DFT code (22 atoms): 154 s on 16 vCPUs (Intel Xeon).", "LDA search for the perfect crystal's volume, in the DFT code (2 atoms): 3 s on 8 vCPUs (AMD EPYC).", "LDA single points on r²SCAN's structures, in the DFT code (22 atoms): 103 s on 16 vCPUs (AMD EPYC 9755)."]}